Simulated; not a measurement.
{"material": "amorphous Si₇₁Sr₁₉Ta₁₀ oxynitride with 33% N", "family": "silicate, aluminate and oxynitride glasses", "design": {"Al": 0, "Mg": 0, "Sr": 19, "La": 0, "Y": 0, "Sc": 0, "Ta": 10, "Ti": 0, "nitrogen": 33}, "nominal_atomic_percent": {"Si": 27.34, "Sr": 7.32, "Ta": 3.85, "O": 41.2, "N": 20.29}, "method": "One small cell of this glass, which a learned potential quenched from the melt. r²SCAN in the DFT code relaxed the atoms without spin, in a cell whose volume the potential had set, and HSE06 was run on the result. A gap lies between a cell's highest filled and lowest empty levels at Γ, so tail and defect states count. The formation energy is from the elements' crystals and O₂ and N₂ molecules, with no correction. The quench is many orders of magnitude faster than any real melt's, and the glass has no hydrogen or pores, so a deposited film may be denser or lighter. This composition may crystallise, unmix or lose nitrogen when it is really melted.", "check_against_measurements": "None of these values has been checked against measurements.", "atoms_in_the_cell": {"N": 16, "O": 33, "Si": 21, "Sr": 5, "Ta": 4}, "shows_crystalline_order": false, "formation_energy_ev_per_atom": -2.281, "r2scan_gap_ev": 2.826, "hse06_gap_ev": 3.805, "relaxation": {"converged": true, "steps": 12, "energy_change_ev": -0.39, "largest_force_left_ev_per_angstrom": 0.047}, "structure_from_the_learned_potential": {"cubic_cell_side_angstrom": 10.312, "positions_angstrom": {"N": [[5.381, 7.272, 3.826], [1.129, 3.603, 9.892], [1.228, 2.341, 2.599], [1.383, 6.296, 9.107], [7.405, 8.433, 4.751], [0.216, 4.726, 6.832], [3.448, 7.361, 0.525], [7.534, 1.682, 9.364], [2.975, 1.753, 5.092], [5.161, 0.192, 4.258], [5.834, 2.718, 5.469], [9.075, 6.397, 7.961], [3.335, 8.366, 8.296], [4.534, 5.132, 2.124], [5.563, 6.831, 8.903], [9.425, 2.622, 1.299]], "O": [[5.583, 4.425, 9.881], [1.142, 7.626, 6.835], [0.608, 2.129, 6.09], [8.568, 4.119, 9.382], [9.145, 0.935, 3.548], [9.632, 3.494, 4.21], [4.394, 4.971, 4.939], [7.021, 3.434, 1.254], [2.55, 9.878, 1.756], [5.352, 1.48, 8.148], [3.53, 2.917, 0.092], [8.118, 3.57, 6.961], [10.289, 9.385, 1.855], [3.463, 4.676, 8.481], [5.71, 8.87, 7.017], [6.954, 5.444, 5.004], [7.429, 9.219, 1.937], [1.895, 5.276, 1.369], [2.889, 6.647, 3.23], [3.407, 8.468, 5.546], [9.841, 5.705, 0.825], [1.256, 8.809, 9.916], [5.657, 9.573, 9.514], [10.069, 8.433, 4.287], [1.825, 10.186, 6.708], [1.006, 0.974, 0.149], [5.402, 1.374, 0.714], [7.872, 0.605, 6.573], [5.714, 4.685, 7.24], [2.535, 2.244, 7.902], [8.066, 6.571, 2.868], [1.739, 4.057, 4.582], [4.056, 2.647, 3.153]], "Si": [[0.855, 5.261, 0.068], [4.676, 1.775, 4.59], [7.06, 6.851, 4.072], [0.4, 3.65, 5.52], [2.447, 2.781, 3.754], [2.482, 8.647, 6.878], [2.388, 7.661, 9.587], [1.219, 9.825, 0.865], [6.004, 0.915, 9.566], [0.459, 6.298, 7.651], [2.063, 1.514, 6.542], [4.339, 5.957, 3.663], [2.669, 3.37, 9.094], [5.085, 8.347, 8.46], [5.79, 4.444, 5.642], [8.136, 2.881, 0.136], [3.22, 6.173, 1.604], [8.95, 4.689, 7.824], [9.784, 2.342, 2.987], [0.766, 2.425, 0.816], [5.02, 5.289, 8.598]], "Sr": [[1.836, 9.656, 3.959], [7.524, 6.192, 0.354], [0.149, 6.065, 3.153], [4.922, 9.353, 1.646], [8.944, 8.711, 6.692]], "Ta": [[6.981, 2.019, 7.163], [8.765, 9.361, 3.184], [5.445, 8.868, 5.112], [5.068, 3.416, 1.127]]}}, "structure_relaxed_by_dft": {"cubic_cell_side_angstrom": 10.312, "positions_angstrom": {"N": [[5.352, 7.303, 3.82], [1.124, 3.649, 9.887], [1.203, 2.334, 2.583], [1.41, 6.344, 9.116], [7.426, 8.435, 4.653], [0.248, 4.715, 6.844], [3.469, 7.379, 0.579], [7.496, 1.735, 9.321], [2.978, 1.668, 5.097], [5.195, 0.196, 4.211], [5.793, 2.752, 5.451], [9.103, 6.402, 7.966], [3.354, 8.398, 8.334], [4.489, 5.123, 2.197], [5.599, 6.824, 8.815], [9.419, 2.637, 1.285]], "O": [[5.545, 4.478, 9.931], [1.161, 7.632, 6.812], [0.611, 2.09, 6.103], [8.58, 4.151, 9.389], [9.054, 0.965, 3.524], [9.638, 3.468, 4.24], [4.329, 5.057, 5.039], [6.99, 3.394, 1.238], [2.641, 9.943, 1.772], [5.35, 1.407, 8.096], [3.515, 2.988, 0.108], [8.188, 3.541, 6.973], [0.062, 9.579, 1.904], [3.458, 4.685, 8.465], [5.757, 8.891, 7.023], [6.88, 5.503, 5.103], [7.603, 8.986, 1.804], [1.865, 5.307, 1.379], [2.841, 6.683, 3.258], [3.476, 8.486, 5.607], [9.835, 5.785, 0.801], [1.291, 8.836, 10.0], [5.723, 9.554, 9.514], [10.018, 8.272, 4.109], [1.817, 10.163, 6.758], [1.078, 1.037, 0.125], [5.367, 1.385, 0.665], [7.753, 0.629, 6.529], [5.737, 4.561, 7.308], [2.545, 2.242, 7.904], [7.936, 6.361, 2.85], [1.763, 3.977, 4.593], [4.03, 2.617, 3.163]], "Si": [[0.849, 5.31, 0.069], [4.676, 1.766, 4.579], [7.015, 6.827, 4.054], [0.426, 3.618, 5.542], [2.427, 2.687, 3.759], [2.51, 8.651, 6.905], [2.42, 7.697, 9.637], [1.308, 9.922, 0.887], [5.991, 0.924, 9.537], [0.494, 6.318, 7.653], [2.063, 1.469, 6.558], [4.289, 5.991, 3.717], [2.66, 3.391, 9.075], [5.107, 8.359, 8.454], [5.728, 4.474, 5.683], [8.125, 2.899, 0.109], [3.196, 6.177, 1.639], [8.977, 4.69, 7.827], [9.769, 2.34, 2.983], [0.764, 2.461, 0.808], [5.011, 5.289, 8.599]], "Sr": [[1.906, 9.296, 3.882], [7.608, 6.415, 0.325], [10.291, 5.914, 3.15], [4.993, 9.368, 1.641], [8.775, 8.691, 6.741]], "Ta": [[6.941, 2.069, 7.149], [8.801, 9.377, 3.109], [5.515, 8.908, 5.127], [5.061, 3.442, 1.124]]}}, "run_times": ["a learned potential's quench at 7 K/ps in LAMMPS, 4 melts to a run, 4 runs (399 to 403 atoms): 3,871 to 4,045 s each on 4 vCPUs (AMD EPYC).", "a learned potential's quench of 6 small cells in LAMMPS (83 atoms): 432 s on 4 vCPUs (AMD EPYC).", "r²SCAN relaxation, 6 runs (78 to 83 atoms): 39 to 71 s each on 16 vCPUs (Intel Xeon).", "r²SCAN single point, 6 runs (78 to 83 atoms): 8 to 17 s each on 16 vCPUs (Intel Xeon).", "HSE06 single point, 6 runs (78 to 83 atoms): 21 to 41 s each on 16 vCPUs (Intel Xeon)."]}